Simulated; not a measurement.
{"formula": "BaB5O7F3", "space_group": "Cmc2_1", "property": "orbital make-up of the electronic states", "method": {"name": "r²SCAN, with Löwdin's projections of the states", "program": "our DFT code", "known_error": "In our tests on 61 crystals, our DFT code and VASP agreed within 0.05 eV on a centre and 1 point on a share nine times in ten, but another choice of orbitals often changes a share by 10 to 60% of itself, and typically moves a centre by 0.1 eV, or by 0.3 for an early metal's d and 0.7 for a metal's p."}, "notes": ["Our DFT code projects the states on free atoms' orbitals, made orthogonal by Löwdin's method, and our own script averages over energy, so counts and shares are approximate.", "A shell's centre is the mean energy of the middle 80% of its filled states, over all its element's atoms, and its marks are the means around their 10% and 90% points. Its count includes its share of the bonds, so a formally empty shell has one too.", "What a shell has below the lowest energy that is counted, as in the 2s bands of N, O and F, is left out, so its count can be short.", "Energies are from the valence-band top, and states are counted down to −12 eV, or −17 for Ba 5p. A shell may have gaps between its marks, so its centre is a mean and needn't be a level. Weight in a distant band can pull a mark far out, and the centre too.", "The shares of the highest filled and the lowest empty state are means over any states that are degenerate with them. Those within 0.3 eV can differ, since a flatter band nearby can outweigh that state.", "The empty d shell of Ba is projected on for the shares, and not for the counts.", "The d shell of Ba is wide enough to take in part of the neighbours' states, so its weight in the filled states can be too high.", "These states are calculated without spin–orbit coupling, which would split Ba 5p.", "The remaining notes are on the crystal's structure and ground state.", "The gap in r²SCAN is typically 20 to 30% too narrow, by our tests."], "caution": "Some of these results are doubtful; see the notes after them.", "values": {"filled_shells": {"Ba 5p": {"electrons_per_atom": 5.9, "centre_eV": -9.2, "lower_mark_eV": -9.5, "upper_mark_eV": -6.4}, "B 2p": {"electrons_per_atom": 1.0, "centre_eV": -4.95, "lower_mark_eV": -7.3, "upper_mark_eV": -2.2}, "O 2p": {"electrons_per_atom": 4.9, "centre_eV": -2.78, "lower_mark_eV": -7.4, "upper_mark_eV": -0.3}, "F 2p": {"electrons_per_atom": 5.6, "centre_eV": -3.26, "lower_mark_eV": -6.0, "upper_mark_eV": -1.4}}, "shares_within_0.3_eV_of_the_valence_band_top_percent": {"O 2p": 90, "F 2p": 7, "Ba 5d": 1, "the rest": 2}, "shares_within_0.3_eV_of_the_conduction_band_bottom_percent": {"Ba 5d": 4, "B 2p": 2, "O 2p": 1, "the rest": 93}, "shares_of_the_highest_filled_state_percent": {"O 2p": 92, "F 2p": 7, "the rest": 1}, "shares_of_the_lowest_empty_state_percent": {"Ba 5d": 2, "B 2p": 1, "the rest": 97}}, "structure": {"cell": {"a": 10.194, "b": 9.026, "c": 8.27}, "sites": [["Ba", "4a", 0, 0.2527, 0], ["B", "4a", 0, 0.327, 0.3905], ["B", "8b", 0.1356, 0.1524, 0.5814], ["B", "8b", 0.2294, 0.2633, 0.3262], ["O", "4a", 0, 0.1995, 0.5112], ["O", "8b", 0.1129, 0.3245, 0.2845], ["O", "8b", 0.1579, 0.2224, 0.7368], ["O", "8b", 0.2388, 0.1867, 0.4683], ["F", "4a", 0, 0.4579, 0.4841], ["F", "8b", 0.1301, -0.0032, 0.6017]], "relaxed_in": "r²SCAN", "starting_structure": "a guess, made by putting other elements into another crystal's structure, and relaxing or resizing it with learned potentials"}, "ground_state": {"method": "r²SCAN", "program": "our DFT code", "energy_above_hull_meV_per_atom": 2, "magnetic_order": "none"}, "notes_on_the_results": {"notes": ["The highest energy at which Ba 5p holds most of the states is −9.24 eV, and the next band begins 0.70 eV above that.", "The rest of the states lies in shells that aren't named, such as most elements' outer s, or in no orbital, as between the atoms. At the conduction-band bottom it is so large that the named shells are a poor description. Most metals' empty p shells aren't projected on, so their neighbours' counts and shares take in part of that weight."]}, "run_times": {"this_property": ["Our DFT code, r²SCAN single point with density of states, 2 runs (32 atoms, 48 k-points, 448-point k-mesh for the density of states): 43 to 59 s each on 16 vCPUs (AMD EPYC).", "Of these, the runs added for the analysis of the shells (methods run: r²SCAN) used 11 vCPU-minutes.", "Of these, the runs added for the analysis of the band edges (methods run: r²SCAN) used 16 vCPU-minutes.", "A calculation may also rest on runs that weren't added for it."]}}